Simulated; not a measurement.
{"formula": "Gd6BiO12", "space_group": "R-3", "property": "band gap", "method": {"name": "HSE06, without phonons or spin–orbit coupling", "program": "dft"}, "notes": ["HSE06 exaggerates a metal's splitting of the spins, and can make a half-metal of one that really has no such gap, or no moments.", "The calculation keeps the crystal's symmetry, so it could miss a gap that needs orbitals or charges to order, or atoms to pair.", "The remaining notes are on the crystal's structure and ground state.", "Without a U, r²SCAN can turn an insulating oxide or halide with moments into a metal.", "r²SCAN can choose the wrong magnetic order in a metal."], "caution": "Some of these results are doubtful; see the notes after them.", "values": {"band_gap_eV": 0.0, "gap_of_one_spin_eV": 3.84}, "structure": {"cell": {"a": 10.024, "c": 9.479}, "sites": [["Gd", "18f", 0.0464, 0.2571, 0.649], ["Bi", "3a", 0, 0, 0], ["O", "18f", 0.0348, 0.2225, 0.3997], ["O", "18f", 0.0418, 0.2, 0.8891]], "relaxed_in": "r²SCAN", "starting_structure": "a guess, made by putting other elements into another crystal's structure, and relaxing or resizing it with learned potentials"}, "ground_state": {"method": "r²SCAN", "program": "dft", "energy_above_hull_meV_per_atom": 4, "band_gap_eV": 0.0, "band_gap_with_spin_orbit_eV": 0.0, "magnetic_order": "ferromagnetic"}, "notes_on_the_results": {"notes": ["It is a half-metal in HSE06: the minority spin has a gap of 3.84 eV, with the Fermi level about 0.8 eV above the gap's lower edge.", "In r²SCAN it is a half-metal too.", "The remaining notes are on the crystal's structure and ground state.", "The ground state's Fermi level lies about 0.1 eV below a gap of about 2.1 eV, with 1 hole between them for every 19 atoms."], "on_the_method": {"known_error": "In our tests HSE06 and r²SCAN disagreed on which magnets are half-metals, as on Co₂MnSi and Co₂FeSi, and we have no test of one spin's gap against measurement."}}, "run_times": {"this_property": ["HSE06 single point with band energies (19 atoms, 4×4×4 k-mesh, bands at 2 k-points, spin-polarised): 3.2 min on 16 vCPUs (AMD EPYC).", "HSE06 single point with band energies (19 atoms, 4×4×4 k-mesh, bands at 2 k-points, spin-polarised): 1.7 min on 32 vCPUs (AMD EPYC).", "PBEsol+U single point, 2 runs (19 atoms, 3×3×3 k-mesh, spin-polarised): 18 to 20 s each on 4 vCPUs (Intel Xeon).", "PBEsol+U search for the lowest filling of the orbitals (19 atoms, 3×3×3 k-mesh, spin-polarised, light settings): 46 s on 4 vCPUs (Intel Xeon).", "Together these used 1.8 vCPU-hours."]}}